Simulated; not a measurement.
{"formula": "La6Al2SiSe14", "space_group": "P3", "property": "Bader charges", "method": {"name": "r²SCAN+rVV10, with Bader's analysis of the density", "program": "our DFT code", "known_error": "In our tests on over 100 crystals, our DFT code's and VASP's mean charges of an element differed by 0.01 e in the median, and by about 0.3 e at most, in perchlorates, where our DFT code's match a calculation with all the electrons."}, "notes": ["Sites are numbered by element in the order of the structure's list, and are given only where an element's atoms differ by 0.05 e or more.", "A Bader charge is not an oxidation state: in a salt it's usually smaller, and in an alloy it also counts how the atoms share the space.", "Our own script averages the atoms' charges, and gives any maximum of the density on a bond between two like atoms of a non-metal or metalloid to those atoms.", "The remaining notes are on the crystal's structure and ground state.", "The gap in r²SCAN+rVV10 is typically 20 to 30% too narrow, by our tests."], "structure": {"cell": {"a": 10.645, "c": 6.149}, "sites": [["La", "3d", 0.1064, 0.2995, 0], ["La", "3d", 0.4659, 0.4363, 0.5136], ["Al", "1a", 0, 0, 0.5901], ["Al", "1b", "1/3", "2/3", 0.7364], ["Si", "1c", "2/3", "1/3", 0.094], ["Se", "1a", 0, 0, 0.2113], ["Se", "1c", "2/3", "1/3", 0.7288], ["Se", "3d", 0.0982, 0.5758, 0.9699], ["Se", "3d", 0.1818, 0.4287, 0.5038], ["Se", "3d", 0.2383, 0.1473, 0.7328], ["Se", "3d", 0.4403, 0.189, 0.234]], "relaxed_in": "r²SCAN+rVV10", "starting_structure": "a guess, made by putting other elements into another crystal's structure, and relaxing or resizing it with learned potentials"}, "values": {"mean_charges_e": {"La": 1.87, "Al": 2.2, "Si": 2.26, "Se": -1.28}, "charges_of_unlike_sites_e": {"Al1": 2.24, "Al2": 2.16, "Se1": -1.37, "Se2": -1.24, "Se3": -1.28, "Se4": -1.28, "Se5": -1.32, "Se6": -1.2}, "mean_basin_volumes_Å3": {"La": 21.6, "Al": 5.9, "Si": 7.9, "Se": 32.4}}, "ground_state": {"method": "r²SCAN+rVV10", "program": "our DFT code", "energy_above_hull_meV_per_atom": 0, "magnetic_order": "none"}, "run_times": {"this_property": ["Our DFT code, r²SCAN+rVV10 single point with Bader charges (23 atoms, 72 k-points): 45 s on 16 vCPUs (AMD EPYC)."]}}